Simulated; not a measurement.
{"title": "Diffusion of Rh through V₂AlC, as an interstitial", "series": ["Guests in V₂AlC, between the sites", "Rh in conducting carbides, between the sites"], "method": "Plane-wave PAW DFT in our DFT code, in a neutral periodic cell of the ideal crystal, of fixed size, at 0 K, with no zero-point energy or spin–orbit coupling. The learned potential PET-OMat-S 1.0 proposed starting structures, and gives none of the values. r²SCAN relaxed them with quicker settings: a 2×2×2 k-mesh, a smearing of 0.2 eV, coarser grids, larger cores for a host's late metals, and plane waves that fade out around 390 eV. r²SCAN's energies are single points at those structures, on a 6×6×5 mesh (interpolated from a coarser one) with that cutoff at 450 eV and a search for lower electronic and magnetic states, and are extrapolated from a smearing of 0.1 eV to none. PBEsol, RPBE and optB86b-vdW gave single points on the coarse mesh, with spin only where r²SCAN has moments and with those structures stretched to each one's own lattice, and take r²SCAN's correction for the mesh.", "search": "The potential found 28 forms and tried 62 paths between them. r²SCAN then made 23 relaxations, screened the saddles that could matter by single points, and made 10 climbing-image elastic bands, from bent starts. No saddle's vibrations were calculated. The search lets the guest push out a host atom that stays near, but adds no other defect to the ideal crystal. This is diffusion through the perfect lattice, while in a real film grain boundaries are often much faster.", "definitions": "The migration barrier is the highest saddle of the lowest path found on which the guest can travel without end, over the defect's lowest form. The highest saddle over the guest's own element is the solution energy plus the barrier. The guest comes from face-centred cubic Rh. The host's formation energy takes its carbon from diamond. A relaxation volume is by how much the defect would swell the crystal at a fixed shape (which the bulk modulus also assumes), and directions are on the conventional cell's three axes.", "known_errors": "Interstitials' barriers in compounds haven't been checked against measurements. In tests, a final mesh 1.6 times as dense moved 9 barriers by 0.01 eV on average (0.4% of their size, and 0.03 eV at most), and 21 vacancies' formation energies by 0.03 eV on average (1.4% of their size, and 0.13 eV at most). Cells of twice the size moved 14 barriers by 0.09 eV on average (3.0% of their size, and 0.39 eV at most), and 12 vacancies' formation energies by 0.07 eV on average (2.3% of their size, and 0.29 eV at most). VASP in our DFT code's place moved 7 barriers by 0.01 eV on average (0.3% of their size, and 0.02 eV at most), and 4 vacancies' formation energies by 0.01 eV on average (0.3% of their size, and 0.02 eV at most). The search can miss a lower path or form. Of 53 routes that a test searched again, twice as hard and with other potentials, 4 ended with a saddle or a resting form over 0.1 eV lower, and 2 with one that much higher, by up to 23% of the barrier. ", "host": {"name": "V₂AlC", "structure": "layered MAX phase", "space_group": "P6_3/mmc (194)", "r²SCAN lattice constants, Å": [2.886, 2.886, 13.119], "r²SCAN bulk modulus, GPa": 185, "supercell": "128 sites, at least 11.54 Å from their images", "formation energy, eV per atom": {"r²SCAN": -0.62, "PBEsol": -0.58, "RPBE": -0.56, "optB86b-vdW": -0.57}}, "values": {"migration barrier, eV": {"r²SCAN": 0.26, "PBEsol": 0.25, "RPBE": 0.24, "optB86b-vdW": 0.23}, "solution energy, eV": {"r²SCAN": 2.07, "PBEsol": 2.17, "RPBE": 1.92, "optB86b-vdW": 2.03}, "highest saddle over the guest's own element, eV": {"r²SCAN": 2.32, "PBEsol": 2.42, "RPBE": 2.16, "optB86b-vdW": 2.25}, "directions": "That barrier is for travel within the (0 0 1) plane or any equivalent. No way in all three dimensions was established.", "agreement": "r²SCAN, PBEsol, RPBE and optB86b-vdW put the migration barrier from 0.23 to 0.26 eV, a spread of 12% of r²SCAN's value."}, "rates": {"about": "Each is log₁₀ of a rate in s⁻¹, as ν exp(−E/kT) with that functional's energy. ν is 1.6 THz, the frequency in a sine-shaped well of the limiting hop's r²SCAN height, length and mass. That leaves out the entropy and the number of equivalent hops, which can add two or more decades, and an error of 0.1 eV is 0.75 decades at 400 °C. Where the barrier is under a few kT, this law doesn't hold.", "one interstitial's passages over the highest saddle": {"100 °C": {"r²SCAN": 8.7, "PBEsol": 8.8, "RPBE": 9.0, "optB86b-vdW": 9.1}, "400 °C": {"r²SCAN": 10.3, "PBEsol": 10.3, "RPBE": 10.4, "optB86b-vdW": 10.5}, "800 °C": {"r²SCAN": 11.0, "PBEsol": 11.0, "RPBE": 11.1, "optB86b-vdW": 11.1}}}, "the lowest form, in r²SCAN": {"form": "The guest lies off the sites, 1.66 Å from the nearest.", "guest's nearest atoms' distances, Å": {"Al": [2.19, 2.19, 2.19], "V": [2.73, 2.73, 2.73, 2.73, 2.73, 2.73]}, "guest's moment, μB": 0.0, "relaxation volume, Å³": 17.7, "atoms around the guest (x y z from it, Å)": "Al -1.89 1.11 0.00; Al 0.01 -2.19 0.00; Al 1.90 1.10 0.00; V -1.43 -0.83 -2.17; V -1.43 -0.83 2.17; V 0.00 1.66 -2.17; V 1.44 -0.83 -2.17; V 0.00 1.66 2.17; V 1.44 -0.83 2.17; C 0.00 0.00 -3.29; C 0.00 0.00 3.29; Al -2.86 -1.65 0.00; Al 0.01 3.32 0.00; Al 2.88 -1.66 0.00"}, "the highest saddle, in r²SCAN": {"on a hop in which": "the guest moves 1.21 Å", "guest's nearest atoms' distances, Å": {"Al": [2.19, 2.39, 2.39], "V": [2.42, 2.42]}, "guest's moment, μB": 0.0, "relaxation volume, Å³": 17.2, "atoms around the guest (x y z from it, Å)": "Al 1.90 -1.10 0.00; Al -0.87 2.23 0.00; Al -2.36 -0.37 0.00; V -0.85 0.48 -2.21; V -0.85 0.48 2.21; Al 2.01 2.03 0.00; Al -0.76 -2.77 0.00; V 2.11 0.44 -2.16; V 2.11 0.44 2.16; V 0.66 -2.06 -2.16; V 0.66 -2.06 2.16"}, "path": {"about": "Energies here are r²SCAN's with the quicker settings, over form A, which is the lowest with the final ones. These hops can be repeated without end, and each round advances the guest by 2.89 Å along [0 1 0] on average.", "forms": {"A": {"energy, eV": 0.0, "form": "The guest lies off the sites, 1.66 Å from the nearest."}, "B": {"energy, eV": 0.18, "form": "The guest lies off the sites, 0.99 Å from the nearest. Empty or shared site: Al (1.0 Å from the guest). An atom of Al lies off the sites, 2.2 Å from the guest."}}, "hops": [{"from": "A", "to": "B", "in which": "an atom of Al moves 1.16 Å", "top, eV": 0.21}, {"from": "B", "to": "B", "in which": "the guest moves 1.21 Å", "top, eV": 0.26}, {"from": "B", "to": "A", "in which": "an atom of Al moves 1.16 Å", "top, eV": 0.21}]}, "run_times": ["r²SCAN relaxation of the perfect supercell, in our DFT code (128 atoms): 65 s on 16 vCPUs (AMD EPYC).", "r²SCAN single points at the full cutoff, on the fine mesh with a search for lower electronic states, and on the coarse mesh, in our DFT code (128 atoms): 1,076 s on 16 vCPUs (AMD EPYC).", "single points in PBEsol, RPBE, optB86b-vdW, in our DFT code (128 atoms): 137 s on 8 vCPUs (AMD EPYC).", "relaxations of a reference crystal or molecule in each functional, in our DFT code, 10 runs (1 to 8 atoms): 5 to 43 s each on 8 vCPUs (AMD EPYC).", "a search for forms and paths with the learned potential PET-OMat-S 1.0, which only proposes structures (129 atoms): 1,155 s on 8 vCPUs (Intel Xeon).", "a stretch of the search for the lowest path, which is many r²SCAN relaxations and elastic bands, in our DFT code (129 atoms): 493 s on one H100.", "r²SCAN single points at the full cutoff, on the fine mesh with a search for lower electronic states, and on the coarse mesh, in our DFT code, 3 runs (129 atoms): 62 to 72 s each on one H100.", "single points in PBEsol, RPBE, optB86b-vdW, in our DFT code (129 atoms): 25 s on one H100."]}